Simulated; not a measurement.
{"formula": "Ra2PI", "space_group": "R-3m", "property": "orbital make-up of the electronic states", "method": {"name": "r²SCAN+rVV10, with Löwdin's projections of the states", "program": "our DFT code", "known_error": "In our tests on 61 crystals, our DFT code and VASP agreed within 0.05 eV on a centre and 1 point on a share nine times in ten, but another choice of orbitals often changes a share by 10 to 60% of itself, and typically moves a centre by 0.1 eV, or by 0.3 for an early metal's d and 0.7 for a metal's p."}, "notes": ["Our DFT code projects the states on free atoms' orbitals, made orthogonal by Löwdin's method, and our own script averages over energy, so counts and shares are approximate.", "A shell's centre is the mean energy of the middle 80% of its filled states, over all its element's atoms, and its marks are the means around their 10% and 90% points. Its count includes its share of the bonds, so a formally empty shell has one too.", "Energies are from the valence-band top, and states are counted down to −17 eV. A shell may have gaps between its marks, so its centre is a mean and needn't be a level. Weight in a distant band can pull a mark far out, and the centre too.", "The shares of the highest filled and the lowest empty state are means over any states that are degenerate with them. Those within 0.3 eV can differ, since a flatter band nearby can outweigh that state.", "The rest of the states lies in shells that aren't named, such as most elements' outer s, or in no orbital, as between the atoms. Most metals' empty p shells aren't projected on, so their neighbours' counts and shares take in part of that weight.", "The empty d shell of Ra is projected on for the shares, and not for the counts.", "The d shell of Ra is wide enough to take in part of the neighbours' states, so its weight in the filled states can be too high.", "These states are calculated without spin–orbit coupling, which would split I 5p.", "The remaining notes are on the crystal's structure and ground state.", "Nearly all the compounds of Ra from which the hull is built are copies of like elements' compounds, so a missing competing phase is likelier than usual.", "The gap in r²SCAN+rVV10 is typically 20 to 30% too narrow, by our tests.", "With spin–orbit coupling a gap in r²SCAN+rVV10 is usually too narrow, so it needn't be nearer the real one than the gap without."], "values": {"filled_shells": {"P 3p": {"electrons_per_atom": 5.0, "centre_eV": -0.36, "lower_mark_eV": -1.3, "upper_mark_eV": -0.1}, "I 5p": {"electrons_per_atom": 5.8, "centre_eV": -3.5, "lower_mark_eV": -3.9, "upper_mark_eV": -3.1}}, "shares_within_0.3_eV_of_the_valence_band_top_percent": {"P 3p": 71, "Ra 6d": 23, "I 5p": 1, "the rest": 5}, "shares_within_0.3_eV_of_the_conduction_band_bottom_percent": {"Ra 6d": 94, "P 3p": 1, "I 5p": 1, "the rest": 4}, "shares_of_the_highest_filled_state_percent": {"P 3p": 79, "Ra 6d": 13, "I 5p": 1, "the rest": 6}, "shares_of_the_lowest_empty_state_percent": {"Ra 6d": 96, "the rest": 4}}, "structure": {"cell": {"a": 4.858, "c": 25.562}, "sites": [["Ra", "6c", 0, 0, 0.2663], ["P", "3a", 0, 0, 0], ["I", "3b", 0, 0, 0.5]], "relaxed_in": "r²SCAN+rVV10", "starting_structure": "a guess, made by putting other elements into another crystal's structure, with its cell estimated from like compounds, by learned potentials and a fit to DFT's volumes"}, "ground_state": {"method": "r²SCAN+rVV10", "program": "our DFT code", "energy_above_hull_meV_per_atom": 0, "magnetic_order": "none"}, "run_times": {"this_property": ["Our DFT code, r²SCAN+rVV10 single point with density of states, 2 runs (4 atoms, 6×6×6 k-mesh, 14×14×14 k-mesh for the density of states): 9 to 18 s each on 16 vCPUs.", "Of these, the runs added for the analysis of the shells (methods run: r²SCAN+rVV10) used 4.8 vCPU-minutes.", "Of these, the runs added for the analysis of the band edges (methods run: r²SCAN+rVV10) used 2.4 vCPU-minutes.", "A calculation may also rest on runs that weren't added for it."]}}